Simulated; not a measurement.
{"series": "Selective deposition: Hf(NMe₂)₄ [tetrakis(dimethylamido)hafnium] on a layer of each inhibitor on hydroxylated monoclinic ZrO₂(-111), with 4.5 bridging OH per nm²", "what_changes": "the inhibitor", "about": "These values are gathered from the members' own records, and the series may have further members that aren't given here. A pair of members is compared in the methods that have both. The methods disagree on it if two put it in opposite orders, each by more than any stated margin, and it's otherwise too close to tell if one is within that margin. Signs are counted likewise. A percentage is null where the mean size is within the margin. Agreement between methods doesn't show that they're right.", "quantities": [{"quantity": "the whole precursor's adsorption energy on the full layer, in eV", "methods_and_checks": ["Plane-wave PAW DFT on slabs in the DFT code. Learned potentials proposed the structures, r²SCAN+rVV10 converged them, and any other method is a single point on those. Energies have no zero-point terms. Each member has the fastest of its searched reactions, by transition-state theory at 250 °C and 10 Pa, so the sort can change along the series. A product can fall back until its by-product leaves, or until a further step uses it up, which is assumed to take a second. An H atom that splits off an arriving molecule on a metal is assumed not to return. The layer is one packing in a small periodic cell, on an ideal slab, and a missing molecule repeats in every cell. A real layer has a range of gaps, and boundaries and dirt, and can spread aside to make room. A co-reactant can also change it, as by hydrolysing a silane's remaining ligands. So these numbers don't say whether a real film grows. No barrier in a layer has been checked against a measurement. Forty cases on layers were searched again, from another seed and with twice the effort. In r²SCAN+rVV10, 76 bound states moved by 0.06 eV on average (5% of the binding), and three were lower by 0.2 to 0.9 eV. 126 reactions' tops moved by 0.15 eV (13% of their mean distance from the gas's level): 12 were lower by 0.2 to 1.3 eV, and 14 higher by 0.2 to 1.0. So the fastest rate at 250 °C moved over a hundredfold on 17 of 75 faces. Both searches share their potentials and their rules for sites, and can miss the same path. These are calculated steps on ideal slabs, and no forecast of whether or where a film grows, even where the methods agree. A rule that we built on such steps called 22 of 50 published cases of selective deposition rightly (44%), where always saying “no selectivity” gets 25."], "members": [{"member": "AcOH [acetic acid]", "r²SCAN+rVV10": -0.88, "rev-vdW-DF2": -0.64, "optB88-vdW": -1.08, "HSE06-D3(BJ)": -0.91, "ωB97M-V": -1.07}, {"member": "BuPO₃H₂ [butylphosphonic acid]", "r²SCAN+rVV10": -0.77, "rev-vdW-DF2": -0.63, "optB88-vdW": -1.0, "HSE06-D3(BJ)": -0.74}, {"member": "BuSH [butanethiol]", "r²SCAN+rVV10": -1.01, "rev-vdW-DF2": -0.88, "optB88-vdW": -1.28, "HSE06-D3(BJ)": -1.11, "ωB97M-V": -1.17}, {"member": "EtOH [ethanol]", "r²SCAN+rVV10": -0.65, "rev-vdW-DF2": -0.55, "optB88-vdW": -0.84, "HSE06-D3(BJ)": -0.73, "ωB97M-V": -0.74}, {"member": "Si(nPr)(OMe)₃ [trimethoxy(propyl)silane]", "r²SCAN+rVV10": -0.67, "rev-vdW-DF2": -0.53, "optB88-vdW": -0.8, "HSE06-D3(BJ)": -0.76, "ωB97M-V": -0.74}, {"member": "SiMe₂(NMe₂)₂ [bis(dimethylamino)dimethylsilane]", "r²SCAN+rVV10": -0.57, "rev-vdW-DF2": -0.47, "optB88-vdW": -0.76, "HSE06-D3(BJ)": -0.64, "ωB97M-V": -0.67}, {"member": "SiMe₃(NMe₂) [(dimethylamino)trimethylsilane]", "r²SCAN+rVV10": -0.7, "rev-vdW-DF2": -0.62, "optB88-vdW": -0.92, "HSE06-D3(BJ)": -0.78, "ωB97M-V": -0.78}, {"member": "aniline", "note": "It binds more strongly beyond a barrier to its entry.", "r²SCAN+rVV10": -0.99, "rev-vdW-DF2": -0.83, "optB88-vdW": -1.23, "HSE06-D3(BJ)": -1.13, "ωB97M-V": -1.08}, {"member": "butanal", "r²SCAN+rVV10": -0.8, "rev-vdW-DF2": -0.66, "optB88-vdW": -1.04, "HSE06-D3(BJ)": -0.86, "ωB97M-V": -0.92}]}, {"quantity": "the whole precursor's adsorption energy on the layer with one molecule missing, in eV", "methods_and_checks": ["Plane-wave PAW DFT on slabs in the DFT code. Learned potentials proposed the structures, r²SCAN+rVV10 converged them, and any other method is a single point on those. Energies have no zero-point terms. Each member has the fastest of its searched reactions, by transition-state theory at 250 °C and 10 Pa, so the sort can change along the series. A product can fall back until its by-product leaves, or until a further step uses it up, which is assumed to take a second. An H atom that splits off an arriving molecule on a metal is assumed not to return. The layer is one packing in a small periodic cell, on an ideal slab, and a missing molecule repeats in every cell. A real layer has a range of gaps, and boundaries and dirt, and can spread aside to make room. A co-reactant can also change it, as by hydrolysing a silane's remaining ligands. So these numbers don't say whether a real film grows. No barrier in a layer has been checked against a measurement. Forty cases on layers were searched again, from another seed and with twice the effort. In r²SCAN+rVV10, 76 bound states moved by 0.06 eV on average (5% of the binding), and three were lower by 0.2 to 0.9 eV. 126 reactions' tops moved by 0.15 eV (13% of their mean distance from the gas's level): 12 were lower by 0.2 to 1.3 eV, and 14 higher by 0.2 to 1.0. So the fastest rate at 250 °C moved over a hundredfold on 17 of 75 faces. Both searches share their potentials and their rules for sites, and can miss the same path. These are calculated steps on ideal slabs, and no forecast of whether or where a film grows, even where the methods agree. A rule that we built on such steps called 22 of 50 published cases of selective deposition rightly (44%), where always saying “no selectivity” gets 25."], "members": [{"member": "AcOH [acetic acid]", "r²SCAN+rVV10": -1.09, "rev-vdW-DF2": -0.78, "optB88-vdW": -1.24, "HSE06-D3(BJ)": -1.08, "ωB97M-V": -1.17}, {"member": "BuPO₃H₂ [butylphosphonic acid]", "r²SCAN+rVV10": -0.83, "rev-vdW-DF2": -0.79, "optB88-vdW": -1.15, "HSE06-D3(BJ)": -0.9, "ωB97M-V": -0.92}, {"member": "BuSH [butanethiol]", "r²SCAN+rVV10": -1.51, "rev-vdW-DF2": -1.08, "optB88-vdW": -1.53, "HSE06-D3(BJ)": -1.62, "ωB97M-V": -1.8}, {"member": "EtOH [ethanol]", "r²SCAN+rVV10": -1.08, "rev-vdW-DF2": -0.74, "optB88-vdW": -1.19, "HSE06-D3(BJ)": -1.26, "ωB97M-V": -1.29}, {"member": "Si(nPr)(OMe)₃ [trimethoxy(propyl)silane]", "r²SCAN+rVV10": -2.36, "rev-vdW-DF2": -1.63, "optB88-vdW": -2.18, "HSE06-D3(BJ)": -2.45, "ωB97M-V": -2.82}, {"member": "SiMe₂(NMe₂)₂ [bis(dimethylamino)dimethylsilane]", "r²SCAN+rVV10": -1.99, "rev-vdW-DF2": -1.46, "optB88-vdW": -1.96, "HSE06-D3(BJ)": -2.1, "ωB97M-V": -2.29}, {"member": "SiMe₃(NMe₂) [(dimethylamino)trimethylsilane]", "r²SCAN+rVV10": -0.87, "rev-vdW-DF2": -0.46, "optB88-vdW": -0.95, "HSE06-D3(BJ)": -1.02, "ωB97M-V": -1.07}, {"member": "aniline", "r²SCAN+rVV10": -1.16, "rev-vdW-DF2": -0.91, "optB88-vdW": -1.34, "HSE06-D3(BJ)": -1.36, "ωB97M-V": -1.27}, {"member": "butanal", "r²SCAN+rVV10": -2.08, "rev-vdW-DF2": -1.51, "optB88-vdW": -2.0, "HSE06-D3(BJ)": -2.22, "ωB97M-V": -2.5}]}, {"quantity": "the energy of the fastest reaction's top on the layer with one molecule missing, from the reactants, in eV"}, {"quantity": "the energy of the fastest reaction's top on the full layer, from the reactants, in eV"}]}